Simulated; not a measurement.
{"property": "segregation of a dopant, solute or vacancy to a planar fault", "host": "Al3Sc", "host_structure": "L1₂", "fault": "antiphase boundary on (1 1 1), with a shift of 1/2[1 -1 0]", "guest": "Mn on a site of Al", "series": ["Guests on sites of Al at the antiphase boundary on (1 1 1), with a shift of 1/2[1 -1 0] in L1₂ Al3Sc"], "definition": "A segregation energy is that of the cell with the guest at a site, less that with it at the reference, 10.6 Å from the fault's middle. A negative one means that the fault binds the guest.", "method": "r²SCAN, with plane waves and PAW, in a fixed periodic cell of 120 sites, in which the faults lie 24 Å apart and the guest 10.0 Å from its images. The learned potential PET-MAD, which knows no charge, relaxed 15 starts, with the guest or its neighbours pushed off each site. r²SCAN relaxed every atom, from each ideal site and from a form off it, keeping each start's symmetry. The plane waves faded out smoothly about a cutoff of 480 eV, with Gaussian smearing of 0.2 eV, and energies are taken to zero width. It was relaxed on 3×3×1 k-points, and its energy is on 7×7×2. The DFT code's search for lower electronic states ran on each final structure, on the coarser mesh, and included magnetic ones. PBEsol and RPBE repeated the main sites as single points on r²SCAN's structures, at 360 and 360 eV. The structures were scaled by 0.996 for PBEsol and 1.013 for RPBE, which brings the pure host to that functional's own volume. There is no spin–orbit coupling, and no vibration or temperature. Neighbours are listed out to 3.53 Å, or to 1.22 times the nearest one's distance if that is more.", "known_errors": "These segregation energies haven't been checked against measurements. Wider or longer cells, or denser k-meshes, moved the energies of ten substitutional solutes in nonmagnetic elemental metals by 0.005 eV (5%) on average, and at most by 0.02. Larger cells weren't tried in compounds. A search with three times the starts and no symmetry changed one of 13 cases drawn at random, none of them an interstitial, by over 0.01 eV. That was Ni in TiN, by 0.06, which can leave its site in several directions. A metal's expansion is an estimate, corrected by the finer mesh's stress and a guessed stiffness, and can differ by 0.05 Å from its relaxed structure's.", "segregation_energy_on_the_site_nearest_the_fault's_middle_eV": {"r2SCAN": 0.05, "PBEsol": 0.083, "RPBE": 0.088}, "agreement": "The methods agree on the sign. They span 0.038, or 52% of their mean size.", "lowest_site_near_the_fault": {"height_ang": -1.1, "segregation_energy_eV": {"r2SCAN": -0.414, "PBEsol": -0.395, "RPBE": -0.346}}, "sites": [{"height_ang": -1.05, "segregation_energy_eV": {"r2SCAN": 0.05, "PBEsol": 0.083, "RPBE": 0.088}, "r2SCAN": {"without_the_guest": {"neighbours_ang": "1 Al at 2.796, 2 Al at 2.881, 1 Sc at 2.891, 2 Al at 2.899, 1 Sc at 2.902, 1 Al at 2.921, 1 Al at 2.966, 1 Sc at 2.985, 1 Al at 2.991, 1 Sc at 3.035", "bader_charge_e": -0.46}, "neighbours_ang": "1 Al at 2.765, 1 Al at 2.832, 2 Al at 2.841, 1 Al at 2.847, 1 Al at 2.880, 1 Sc at 2.914, 1 Al at 2.915, 1 Al at 2.928, 1 Sc at 2.935, 1 Sc at 2.994, 1 Sc at 3.028", "move_off_the_site_ang": 0.02, "bader_charge_e": -0.39, "moment_muB": 3.71, "segregation_on_the_coarser_mesh_eV": 0.047}}, {"height_ang": -1.1, "segregation_energy_eV": {"r2SCAN": -0.414, "PBEsol": -0.395, "RPBE": -0.346}, "r2SCAN": {"without_the_guest": {"neighbours_ang": "1 Al at 2.868, 2 Al at 2.882, 2 Sc at 2.894, 2 Al at 2.898, 2 Al at 2.921, 1 Sc at 2.928, 2 Al at 2.945", "bader_charge_e": -0.26}, "neighbours_ang": "1 Al at 2.690, 2 Al at 2.730, 2 Al at 2.855, 2 Al at 2.862, 2 Sc at 2.961, 2 Al at 3.073, 1 Sc at 3.108", "move_off_the_site_ang": 0.24, "bader_charge_e": -0.27, "moment_muB": 3.58, "segregation_on_the_coarser_mesh_eV": -0.438}}, {"height_ang": -3.53, "segregation_energy_eV": {"r2SCAN": 0.128}, "r2SCAN": {"without_the_guest": {"neighbours_ang": "1 Sc at 2.831, 1 Al at 2.871, 1 Al at 2.881, 2 Sc at 2.888, 1 Sc at 2.891, 2 Al at 2.897, 2 Al at 2.907, 1 Al at 2.945, 1 Al at 2.966", "bader_charge_e": -0.44}, "neighbours_ang": "1 Al at 2.818, 1 Al at 2.827, 1 Sc at 2.858, 3 Al at 2.861, 2 Al at 2.868, 1 Al at 2.902, 1 Sc at 2.931, 1 Sc at 2.936, 1 Sc at 2.944", "move_off_the_site_ang": 0.02, "bader_charge_e": -0.35, "moment_muB": 3.77, "segregation_on_the_coarser_mesh_eV": 0.134}}, {"height_ang": -10.62, "segregation_energy_eV": {"r2SCAN": -0.003}, "r2SCAN": {"without_the_guest": {"neighbours_ang": "1 Sc at 2.883, 6 Al at 2.891, 3 Sc at 2.890, 2 Al at 2.895", "bader_charge_e": -0.42}, "neighbours_ang": "6 Al at 2.837, 2 Al at 2.841, 1 Sc at 2.929, 3 Sc at 2.937", "move_off_the_site_ang": 0.0, "bader_charge_e": -0.36, "moment_muB": 3.7, "segregation_on_the_coarser_mesh_eV": -0.01}}, {"height_ang": -10.63, "role": "the reference", "stands_at_eV": 0.0, "r2SCAN": {"without_the_guest": {"neighbours_ang": "1 Sc at 2.883, 5 Al at 2.890, 3 Sc at 2.890, 3 Al at 2.896", "bader_charge_e": -0.42}, "neighbours_ang": "6 Al at 2.836, 1 Al at 2.839, 1 Al at 2.844, 1 Sc at 2.930, 2 Sc at 2.936, 1 Sc at 2.941", "move_off_the_site_ang": 0.0, "bader_charge_e": -0.36, "moment_muB": 3.7}}], "relaxation_volume_at_the_reference_from_the_cell's_pressure_r2SCAN_ang3": 0.8, "clean_fault_r2SCAN": {"energy_mJ_per_m2": 603, "expansion_along_the_normal_ang": 0.19, "volume_for_each_site_ang3": 17.22}, "perfect_crystal_r2SCAN": {"space_group": "Pm-3m (221)", "unstrained_cell_to_which_the_indices_refer": {"a_ang": 4.087, "b_ang": 4.087, "c_ang": 4.087, "alpha": 90.0, "beta": 90.0, "gamma": 90.0}, "bulk_modulus_at_fixed_shape_and_sites_GPa": 94}, "structures_r2SCAN": {"about": "The atoms are those nearest the guest, in Å from it, with z along the fault's normal.", "cell_ang": [[8.669, -5.005, 0.0], [0.0, 10.01, 0.0], [-1.324, -0.765, 23.814]], "at_a_height_of_-1.05_ang": ["Mn 0.000 0.000 0.000", "Al -1.351 -0.806 2.274", "Al 2.831 -0.018 -0.059", "Al -1.417 2.461 0.001", "Al -2.841 -0.018 -0.038", "Al 1.486 -0.808 2.290", "Al 1.437 -2.496 0.001", "Sc 1.461 2.514 -0.184", "Al 1.409 0.785 -2.428", "Al 0.014 -1.659 -2.413", "Sc -1.451 -2.546 -0.173", "Sc -1.471 0.819 -2.475", "Sc 0.073 1.706 2.501", "Al -2.819 1.707 2.311", "Al 0.078 -3.318 2.314", "Al 2.959 1.695 2.310", "Al -0.020 3.315 -2.466", "Al 2.869 -1.694 -2.469", "Al -2.907 -1.694 -2.457", "Al -4.240 -0.807 2.352", "Al -0.003 4.986 -0.045", "Al -1.376 4.202 2.339", "Sc 4.333 -2.514 -0.194", "Sc -2.817 -3.315 2.516", "Sc 4.320 0.806 -2.457", "Al 2.890 3.312 -2.471", "Al -1.360 0.859 4.778", "Al -2.886 3.325 -2.462", "Sc 0.097 -1.638 4.778", "Sc 1.437 -4.202 -2.459"], "at_the_reference": ["Mn 0.000 0.000 0.000", "Al 1.415 -2.455 0.002", "Al 2.834 0.000 0.002", "Al -1.418 2.455 -0.002", "Al 1.416 0.819 -2.319", "Al -2.837 -0.001 -0.001", "Al -0.004 -1.638 -2.318", "Al 0.003 1.637 2.319", "Al -1.420 -0.824 2.322", "Sc 1.465 -0.848 2.391", "Sc 1.467 2.543 -0.002", "Sc -1.469 -2.544 -0.002", "Sc -1.470 0.846 -2.403", "Al 2.886 -1.668 -2.363", "Al -0.002 3.334 -2.363", "Al 2.881 1.669 2.367", "Al -0.007 -3.334 2.367", "Al -2.889 -1.669 -2.363", "Al -2.893 1.668 2.367", "Sc -1.447 4.167 2.349", "Sc 1.442 -0.833 -4.713", "Sc -4.335 -0.835 2.349", "Sc 4.331 0.833 -2.361", "Al -0.001 5.004 0.000", "Sc 1.443 -4.170 -2.360", "Al 4.334 2.503 -0.001", "Sc 4.334 -2.503 -0.003", "Al -2.885 -3.333 2.371", "Al 2.885 3.333 -2.370", "Al 2.893 -3.339 2.362"]}, "run_times": ["r²SCAN relaxation of the perfect crystal, in the DFT code (4 atoms): 14 s on 8 vCPUs (AMD EPYC).", "a search of a boundary's structures on the learned potential PET-MAD (40 atoms): 36 s on 16 vCPUs (Intel Xeon).", "r²SCAN relaxation of a fault, with single points of it and of the perfect crystal, in the DFT code (40 atoms): 307 s on 16 vCPUs (AMD EPYC).", "a search of a guest's sites and forms on the learned potential PET-MAD (120 atoms): 66 s on 16 vCPUs (AMD EPYC).", "r²SCAN runs of the wide cell without a guest, in the DFT code, 2 runs (120 atoms): 102 to 313 s each on 16 vCPUs (Intel Xeon, Intel Xeon 6975P-C).", "r²SCAN relaxation and single point of a guest at one site, in the DFT code, 3 runs (120 atoms): 866 to 1,469 s each on 16 vCPUs (AMD EPYC 9755, Intel Xeon, Intel Xeon 6975P-C).", "r²SCAN relaxation and single point of a guest at one site, in the DFT code, 7 runs (120 atoms): 661 to 1,971 s each on 32 vCPUs (AMD EPYC 9755, Intel Xeon).", "PBEsol search for the perfect crystal's volume, in the DFT code (4 atoms): 5 s on 8 vCPUs (AMD EPYC).", "PBEsol single points on r²SCAN's structures, in the DFT code, 3 runs (120 atoms): 418 to 636 s each on 16 vCPUs (AMD EPYC 9755, Intel Xeon, Intel Xeon 6975P-C).", "RPBE search for the perfect crystal's volume, in the DFT code (4 atoms): 6 s on 8 vCPUs (AMD EPYC).", "RPBE single points on r²SCAN's structures, in the DFT code, 3 runs (120 atoms): 417 to 558 s each on 16 vCPUs (AMD EPYC 9755, Intel Xeon 6975P-C)."]}